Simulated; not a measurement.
{"series": "The 180° wall on (010), with the tetragonal pattern reversed and the polar layers in register, which is locally Pbca, moving so that the threefold oxygens pass through the cations' plane, into the next tetrahedron along c, in HfO₂ with about 6% of its Hf replaced, in arrangement 1", "what_changes": "the guests", "about": "These values are gathered from the members' own records, and the series may have further members that aren't given here. A pair of members is compared in the methods that have both. The methods disagree on it if two put it in opposite orders, each by more than any stated margin, and it's otherwise too close to tell if one is within that margin. Signs are counted likewise. A percentage is null where the mean size is within the margin. Agreement between methods doesn't show that they're right.", "quantities": [{"quantity": "the wall's energy, in mJ/m²", "methods_and_checks": ["Plane-wave PAW DFT at 0 K in the DFT code. The structures are r²SCAN+rVV10's, and the other methods are single points on those, scaled to their own lattices. No directly measured wall energy was found to check these against."], "members": [{"member": "Ce", "r²SCAN+rVV10": -42.0, "r²SCAN": -30.0, "PBEsol": -34.0, "LDA": -43.0, "HSE06": -20.0}, {"member": "Si", "note": "Even in a single domain, at least one of the 14 polar rows keeps under a sixth of the pure host's shift, so the domains are only partly polar.", "r²SCAN+rVV10": 13.0, "r²SCAN": 29.0, "PBEsol": 7.0, "LDA": -8.0, "HSE06": 35.0}, {"member": "Ti", "r²SCAN+rVV10": -32.0, "r²SCAN": -20.0, "PBEsol": -25.0, "LDA": -34.0, "HSE06": -12.0}], "agreement": {"margin": 10.0, "all methods": {"on_each_member's_sign": {"agree": 2, "disagree": 0, "too_close_to_tell": 1}, "on_each_pair's_order": {"agree": 2, "disagree": 0, "too_close_to_tell": 1}}, "r²SCAN against r²SCAN+rVV10": {"on_each_member's_sign": {"agree": 3, "disagree": 0}, "on_each_pair's_order": {"agree": 2, "disagree": 0, "too_close_to_tell": 1}, "mean_difference": 13.3, "mean_absolute_difference_as_percent_of_the_mean_size": 46.0, "mean_absolute_difference_in_changes_between_members_as_percent_of_their_mean_size": 7.3}, "PBEsol against r²SCAN+rVV10": {"on_each_member's_sign": {"agree": 2, "disagree": 0, "too_close_to_tell": 1}, "on_each_pair's_order": {"agree": 2, "disagree": 0, "too_close_to_tell": 1}, "mean_difference": 3.0, "mean_absolute_difference_as_percent_of_the_mean_size": 24.1, "mean_absolute_difference_in_changes_between_members_as_percent_of_their_mean_size": 25.5}, "LDA against r²SCAN+rVV10": {"on_each_member's_sign": {"agree": 2, "disagree": 0, "too_close_to_tell": 1}, "on_each_pair's_order": {"agree": 2, "disagree": 0, "too_close_to_tell": 1}, "mean_difference": -8.0, "mean_absolute_difference_as_percent_of_the_mean_size": 27.6, "mean_absolute_difference_in_changes_between_members_as_percent_of_their_mean_size": 36.4}, "HSE06 against r²SCAN+rVV10": {"on_each_member's_sign": {"agree": 3, "disagree": 0}, "on_each_pair's_order": {"agree": 2, "disagree": 0, "too_close_to_tell": 1}, "mean_difference": 21.3, "mean_absolute_difference_as_percent_of_the_mean_size": 73.6, "mean_absolute_difference_in_changes_between_members_as_percent_of_their_mean_size": 3.6}}}, {"quantity": "the mean barrier to one step of the wall, in mJ/m²", "methods_and_checks": ["Plane-wave PAW DFT at 0 K in the DFT code. The structures are r²SCAN+rVV10's, and the other methods are single points on those, scaled to their own lattices. These barriers are for a periodic cell, and none has been checked against a measurement. In AlN eight defects' effects on one changed by 100% of their mean size, on average, in a cell of twice the area."], "members": [{"member": "Ce", "r²SCAN+rVV10": 270.0, "r²SCAN": 276.0, "PBEsol": 263.0, "LDA": 280.0, "HSE06": 298.0}, {"member": "Ti", "r²SCAN+rVV10": 242.0, "r²SCAN": 251.0, "PBEsol": 236.0, "LDA": 247.0, "HSE06": 274.0}], "agreement": {"margin": 10.0, "all methods": {"on_each_member's_sign": {"agree": 2, "disagree": 0}, "on_each_pair's_order": {"agree": 1, "disagree": 0}}, "r²SCAN against r²SCAN+rVV10": {"on_each_member's_sign": {"agree": 2, "disagree": 0}, "on_each_pair's_order": {"agree": 1, "disagree": 0}, "mean_difference": 7.5, "mean_absolute_difference_as_percent_of_the_mean_size": 2.9, "mean_absolute_difference_in_changes_between_members_as_percent_of_their_mean_size": 10.7}, "PBEsol against r²SCAN+rVV10": {"on_each_member's_sign": {"agree": 2, "disagree": 0}, "on_each_pair's_order": {"agree": 1, "disagree": 0}, "mean_difference": -6.5, "mean_absolute_difference_as_percent_of_the_mean_size": 2.5, "mean_absolute_difference_in_changes_between_members_as_percent_of_their_mean_size": 3.6}, "LDA against r²SCAN+rVV10": {"on_each_member's_sign": {"agree": 2, "disagree": 0}, "on_each_pair's_order": {"agree": 1, "disagree": 0}, "mean_difference": 7.5, "mean_absolute_difference_as_percent_of_the_mean_size": 2.9, "mean_absolute_difference_in_changes_between_members_as_percent_of_their_mean_size": 17.9}, "HSE06 against r²SCAN+rVV10": {"on_each_member's_sign": {"agree": 2, "disagree": 0}, "on_each_pair's_order": {"agree": 1, "disagree": 0}, "mean_difference": 30.0, "mean_absolute_difference_as_percent_of_the_mean_size": 11.7, "mean_absolute_difference_in_changes_between_members_as_percent_of_their_mean_size": 14.3}}}]}